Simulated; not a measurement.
{"material": "F-43m ScAuSn(110) on Fm-3m BaF₂(110)", "family": "junctions of semiconductors and insulators", "design": {"substrate": "BaF2", "film": "ScAuSn", "fit": 1}, "method": "One abrupt interface between two stoichiometric slabs in vacuum, at 0 K, with the film strained to the substrate. Indices are on the axes of each space group's standard setting. Each crystal was relaxed beforehand in r²SCAN+rVV10 in VASP. The learned potential PET-MAD ranked its faces and endings, and with D3 chose the arrangement, and but for magnetic metals and some other magnets set the film's thinning and inner displacements and each slab's far face, which DFT holds as they are. r²SCAN+rVV10 in our DFT code (PAW, 480 eV, dipole correction) relaxed up to 6 Å on each side of the interface, and the same atoms of each slab alone, for up to three pairs of endings. The values are those of the pair with the highest work of separation less the cost of its two cuts, which is the potential's less what the bare slabs gain in DFT. Band edges are those of the unstrained bulk crystals in HSE06, plus any spin–orbit shift from r²SCAN in VASP, lined up by the atoms' potentials in each slab's middle, and followed to the interface along any field there.", "check_against_measurements": {"summary": "The valence offsets were compared with published measurements on 103 pairs, whatever face was measured, and the conduction offsets on 40, many of them derived from measured gaps. They were 0.91 and 0.93 eV off (root mean square). Half of the valence offsets were within 0.38 eV, but 19 missed by over 1 eV, and the worst by 3.9 eV. Sorted afterwards, those with a face that is said to be made neutral by a partly filled plane, or with a warning of a field, did no better than predicting no change, and those with a gap of over 6 eV were about 1.2 eV off. The work and the dipole are unchecked. About a fifth of the library was added after this comparison: most of its magnets, ordered alloys and semimetals, every crystal of over 24 atoms, and those with Pr, Nd or a noble gas.", "properties": {"valence offset": {"bar": "missed, with a mean error in a change of 0.92 eV, against a bar of 0.35 and 1.76 for predicting no change", "least_change_taken_as_resolved": "0.95 eV"}, "conduction offset": {"bar": "missed, with a mean error in a change of 0.70 eV, against a bar of 0.35 and 1.42 for predicting no change", "least_change_taken_as_resolved": "0.95 eV"}}}, "known_limit": "Our DFT code often warns that a k-mesh, which is shifted off Γ, lacks the crystal's symmetry. For 107 bulk crystals with that warning, the HSE06 gaps were within 0.1 eV of VASP's. Its effect on the slabs is untested.", "warnings": ["Nothing tests how far the two crystals would react in time, or whether this interface could be grown. Other faces, endings or oxygen contents can give very different values."], "caution": "Some of these results are doubtful; see the notes after them.", "substrate": {"formula": "BaF2", "space_group": "Fm-3m", "lattice_lengths_A": [6.155, 6.155, 6.155], "face": "(110)", "cells_in_the_ending": 1, "outer_planes_before_relaxing": "BaF₂, BaF₂ at 2.2 Å", "on_the_relaxed_bare_face": "each element's outermost atom lies at a depth of 0.0 Å for F and 0.1 Å for Ba", "hse06_gap_eV": 8.84, "r2scan_rvv10_gap_without_spin_orbit_coupling_eV": 7.31, "spin_orbit_coupling_included": true, "bare_ionisation_energy_eV": 8.22, "bare_electron_affinity_eV": -0.62}, "film": {"formula": "ScAuSn", "space_group": "F-43m", "lattice_lengths_A": [6.45, 6.45, 6.45], "face": "(110)", "cells_in_the_ending": 1, "outer_planes_before_relaxing": "ScAuSn, ScAuSn at 2.3 Å", "on_the_relaxed_bare_face": "each element's outermost atom lies at a depth of 0.0 Å for Sn, 0.4 Å for Au and 0.5 Å for Sc", "note": "The lattice lengths are the unstrained crystal's, and the bare levels the strained film's.", "hse06_gap_eV": 0.16, "r2scan_rvv10_gap_without_spin_orbit_coupling_eV": 0.22, "spin_orbit_coupling_included": true, "bare_ionisation_energy_eV": 4.16, "bare_electron_affinity_eV": 4.0}, "fit": "1 cell of ScAuSn(110) on 1 of BaF₂(110), with [1-10] along [1-10], in 26.8 Å² and 57 atoms; the film is strained by −4.6% and −4.6% in the plane and +3.7% along its normal", "values": {"valence_offset_eV": 6.09, "conduction_offset_eV": -2.59, "work_of_separation_J_per_m2": 1.05, "shortest_distance_across_A": 2.01, "interface_dipole_eV": 2.02, "alignment": "straddling (type I), with the lower conduction edge in ScAuSn and the higher valence edge in ScAuSn"}, "standard_errors": {}, "definitions": {"valence_offset_eV": "The film's valence edge less the substrate's.", "conduction_offset_eV": "The film's conduction edge less the substrate's.", "work_of_separation_J_per_m2": "The energy to part the interface into two relaxed slabs, with the film still strained.", "shortest_distance_across_A": "The shortest distance between an atom of the substrate and one of the film.", "interface_dipole_eV": "How far joining raises the film's levels against the substrate's, from where a common vacuum level puts them."}, "search": ["the learned potential PET-MAD, with D3's dispersion, relaxed 32 placings, and has a work of separation of 1.17 J/m² for this one", "BaF₂ ends, before relaxing and in one cell of its face, in BaF₂, BaF₂ at 2.2 Å", "ScAuSn ends, before relaxing and in one cell of its face, in ScAuSn, ScAuSn at 2.3 Å"], "other_endings": [], "bonding": "shortest distance across 2.01 Å (Sc–F, the film's atom first); contacts within 1.17 times their covalent radii and 0.7 Å of both atoms' shortest: Sc–F 3.7 per nm² at 2.01 Å, Sn–Ba 7.5 per nm² at 3.66–3.67 Å, Au–Ba 3.7 per nm² at 3.80 Å", "structure": {"cell_A": [[4.352, 0.0, 0.0], [0.0, 6.155, 0.0], [0.0, 0.0, 56.0]], "symbols": "Ba F F Ba F F Ba F F Ba F F Ba F F Ba F F Ba F F Ba F F Ba F F Sc Au Sn Sc Au Sn Sc Au Sn Sc Au Sn Sc Au Sn Sc Au Sn Sc Au Sn Sc Au Sn Sc Au Sn Sc Au Sn", "substrate_atoms": 27, "positions_from_the_learned_potential_A": [[4.35, 0.0, 7.2], [2.18, 1.42, 7.13], [2.18, 4.73, 7.12], [2.17, 3.08, 9.18], [4.35, 4.63, 9.26], [0.0, 1.53, 9.26], [4.35, 0.0, 11.45], [2.18, 1.55, 11.42], [2.18, 4.61, 11.42], [2.18, 3.08, 13.62], [0.0, 4.62, 13.62], [0.0, 1.54, 13.62], [0.0, 0.0, 15.8], [2.18, 1.54, 15.8], [2.18, 4.62, 15.8], [2.18, 3.08, 17.97], [0.0, 4.62, 17.97], [0.0, 1.54, 17.97], [0.0, 0.0, 20.13], [2.18, 1.54, 20.18], [2.18, 4.62, 20.2], [2.17, 3.05, 22.33], [4.35, 4.61, 22.46], [0.0, 1.56, 22.3], [4.35, 0.05, 24.48], [2.18, 1.18, 24.09], [2.19, 4.35, 25.06], [0.0, 0.94, 48.5], [2.18, 5.45, 48.55], [0.0, 3.84, 48.88], [2.18, 4.09, 46.23], [4.35, 2.55, 46.24], [2.18, 0.94, 46.22], [4.35, 1.01, 43.86], [2.17, 5.59, 43.86], [4.35, 4.0, 43.86], [2.18, 4.09, 41.5], [4.35, 2.51, 41.5], [2.18, 0.92, 41.5], [4.35, 1.01, 39.13], [2.17, 5.59, 39.13], [4.35, 4.0, 39.13], [2.18, 4.09, 36.77], [4.35, 2.51, 36.77], [2.18, 0.92, 36.77], [4.35, 1.01, 34.4], [2.17, 5.59, 34.4], [4.35, 4.0, 34.4], [2.18, 4.09, 32.04], [4.35, 2.51, 32.04], [2.18, 0.92, 32.04], [0.0, 1.03, 29.68], [2.18, 5.59, 29.69], [0.0, 4.04, 29.66], [2.18, 4.11, 27.06], [0.0, 2.52, 27.37], [2.18, 0.91, 27.34]], "relaxed_positions_A": [[4.35, 0.0, 7.2], [2.18, 1.42, 7.13], [2.18, 4.73, 7.12], [2.17, 3.08, 9.18], [4.35, 4.63, 9.26], [0.0, 1.53, 9.26], [4.35, 0.0, 11.45], [2.18, 1.55, 11.42], [2.18, 4.61, 11.42], [2.18, 3.08, 13.62], [0.0, 4.62, 13.62], [0.0, 1.54, 13.62], [0.0, 0.0, 15.8], [2.18, 1.54, 15.8], [2.18, 4.62, 15.8], [2.18, 3.08, 17.97], [0.0, 4.62, 17.97], [0.0, 1.54, 17.97], [0.0, 0.01, 20.17], [2.18, 1.55, 20.15], [2.18, 4.62, 20.17], [2.18, 3.06, 22.33], [4.35, 4.63, 22.42], [0.0, 1.61, 22.25], [4.35, 0.02, 24.48], [2.18, 1.02, 23.85], [2.18, 4.26, 25.01], [0.0, 0.9, 48.46], [2.18, 5.4, 48.51], [0.0, 3.8, 48.84], [2.18, 4.05, 46.19], [4.35, 2.5, 46.2], [2.18, 0.9, 46.18], [4.35, 0.97, 43.82], [2.18, 5.55, 43.82], [4.35, 3.96, 43.82], [2.18, 4.05, 41.46], [4.35, 2.47, 41.45], [2.18, 0.88, 41.46], [4.35, 0.97, 39.09], [2.18, 5.55, 39.09], [4.35, 3.96, 39.09], [2.18, 4.05, 36.73], [4.35, 2.47, 36.72], [2.18, 0.88, 36.72], [4.35, 0.97, 34.36], [2.18, 5.55, 34.36], [4.35, 3.96, 34.36], [2.18, 4.05, 32.0], [4.35, 2.47, 31.99], [2.18, 0.88, 31.99], [0.0, 1.0, 29.62], [2.18, 5.55, 29.66], [0.0, 4.02, 29.64], [2.18, 4.07, 27.01], [0.0, 2.5, 27.36], [2.18, 0.87, 27.3]], "largest_force_eV_per_A": 0.024}, "notes_on_the_results": {"warnings": ["In the slab of ScAuSn, the elements' potentials have shifted from the bulk's by amounts that differ by 0.43 eV, and their mean places its edges.", "Alone, the slab of ScAuSn has states deep in its gap, as a face that isn't fully reconstructed does. Its bare levels, the dipole and the work may therefore be far from a real surface's, and so may the line-up where the crystals hardly bond.", "The joined cell has next to no gap in r²SCAN, so the offsets depend on how the states there are filled."]}, "run_times": ["structure search with the learned potential PET-MAD and D3 (57 atoms): 89 s on 16 vCPUs (Intel Xeon).", "r²SCAN+rVV10 potentials and edges of a bulk crystal in our DFT code, 2 runs (3 atoms): 4 to 10 s each on 16 vCPUs (AMD EPYC).", "HSE06 band edges of a bulk crystal in our DFT code, 2 runs (3 atoms): 6 to 10 s each on 16 vCPUs (AMD EPYC).", "r²SCAN+rVV10 relaxation of a slab in our DFT code, 3 runs (27 to 57 atoms): 28 to 220 s each on 16 vCPUs (AMD EPYC).", "r²SCAN+rVV10 single point of a slab in our DFT code, 3 runs (27 to 57 atoms): 18 to 90 s each on 16 vCPUs (AMD EPYC)."]}